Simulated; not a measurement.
{"material": "Fm-3m PbS(110) on Pnma YAlO₃(100)", "family": "junctions of semiconductors and insulators", "design": {"substrate": "YAlO3", "film": "PbS", "fit": 1}, "method": "One abrupt interface between two stoichiometric slabs in vacuum, at 0 K, with the film strained to the substrate. Indices are on the axes of each space group's standard setting. Each crystal was relaxed beforehand in r²SCAN+rVV10 in VASP. The learned potential PET-MAD ranked its faces and endings, and with D3 chose the arrangement, and but for magnetic metals and some other magnets set the film's thinning and inner displacements and each slab's far face, which DFT holds as they are. r²SCAN+rVV10 in our DFT code (PAW, 480 eV, dipole correction) relaxed up to 6 Å on each side of the interface, and the same atoms of each slab alone, for up to three pairs of endings. The values are those of the pair with the highest work of separation less the cost of its two cuts, which is the potential's less what the bare slabs gain in DFT. Band edges are those of the unstrained bulk crystals in HSE06, plus any spin–orbit shift, lined up by the atoms' potentials in each slab's middle, and followed to the interface along any field there. The spin–orbit shifts of PbS are HSE06's own, on that build. They're how far the whole zone's edges move, against the mean potential, when the coupling is turned on. The spin–orbit shifts of YAlO₃ are from r²SCAN in VASP.", "check_against_measurements": {"summary": "The valence offsets were compared with published measurements on 103 pairs, whatever face was measured, and the conduction offsets on 40, many of them derived from measured gaps. They were 0.91 and 0.93 eV off (root mean square). Half of the valence offsets were within 0.38 eV, but 19 missed by over 1 eV, and the worst by 3.9 eV. Sorted afterwards, those with a face that is said to be made neutral by a partly filled plane, or with a warning of a field, did no better than predicting no change, and those with a gap of over 6 eV were about 1.2 eV off. The work and the dipole are unchecked. About a fifth of the library was added after this comparison: most of its magnets, ordered alloys and semimetals, every crystal of over 24 atoms, and those with Pr, Nd or a noble gas.", "properties": {"valence offset": {"bar": "missed, with a mean error in a change of 0.92 eV, against a bar of 0.35 and 1.76 for predicting no change", "least_change_taken_as_resolved": "0.95 eV"}, "conduction offset": {"bar": "missed, with a mean error in a change of 0.70 eV, against a bar of 0.35 and 1.42 for predicting no change", "least_change_taken_as_resolved": "0.95 eV"}}}, "known_limit": "Our DFT code often warns that a k-mesh, which is shifted off Γ, lacks the crystal's symmetry. For 107 bulk crystals with that warning, the HSE06 gaps were within 0.1 eV of VASP's. Its effect on the slabs is untested.", "warnings": ["Nothing tests how far the two crystals would react in time, or whether this interface could be grown. Other faces, endings or oxygen contents can give very different values."], "caution": "Some of these results are doubtful; see the notes after them.", "substrate": {"formula": "YAlO3", "space_group": "Pnma", "lattice_lengths_A": [5.308, 7.359, 5.168], "face": "(100)", "cells_in_the_ending": 1, "outer_planes_before_relaxing": "O₂, YAl₂O at 1.0 Å, YO at 1.3 Å, O₂ at 2.2 Å", "on_the_relaxed_bare_face": "each element's outermost atom lies at a depth of 0.0 Å for O, 0.6 Å for Y and 1.0 Å for Al", "hse06_gap_eV": 7.35, "r2scan_rvv10_gap_without_spin_orbit_coupling_eV": 6.24, "spin_orbit_coupling_included": true, "bare_ionisation_energy_eV": 7.95, "bare_electron_affinity_eV": 0.59}, "film": {"formula": "PbS", "space_group": "Fm-3m", "lattice_lengths_A": [5.944, 5.944, 5.944], "face": "(110)", "cells_in_the_ending": 1, "outer_planes_before_relaxing": "PbS, PbS at 2.1 Å", "on_the_relaxed_bare_face": "each element's outermost atom lies at a depth of 0.0 Å for Pb and 0.1 Å for S", "note": "The lattice lengths are the unstrained crystal's, and the bare levels the strained film's.", "hse06_gap_eV": 0.3, "r2scan_rvv10_gap_without_spin_orbit_coupling_eV": 0.59, "spin_orbit_coupling_included": true, "bare_ionisation_energy_eV": 4.58, "bare_electron_affinity_eV": 4.28}, "fit": "3 cells of PbS(110) on 2 of YAlO₃(100), with [1-1-2] along [010], in 76.1 Å² and 206 atoms; the film is strained by +1.1% and +0.4% in the plane and −0.5% along its normal", "values": {"valence_offset_eV": 3.24, "conduction_offset_eV": -3.81, "work_of_separation_J_per_m2": 0.7, "shortest_distance_across_A": 2.39, "interface_dipole_eV": -0.12, "alignment": "straddling (type I), with the lower conduction edge in PbS and the higher valence edge in PbS"}, "standard_errors": {}, "definitions": {"valence_offset_eV": "The film's valence edge less the substrate's.", "conduction_offset_eV": "The film's conduction edge less the substrate's.", "work_of_separation_J_per_m2": "The energy to part the interface into two relaxed slabs, with the film still strained.", "shortest_distance_across_A": "The shortest distance between an atom of the substrate and one of the film.", "interface_dipole_eV": "How far joining raises the film's levels against the substrate's, from where a common vacuum level puts them."}, "search": ["the learned potential PET-MAD, with D3's dispersion, relaxed 32 placings, and has a work of separation of 0.74 J/m² for this one", "YAlO₃ ends, before relaxing and in one cell of its face, in O₂, YAl₂O at 1.0 Å, YO at 1.3 Å, O₂ at 2.2 Å", "PbS ends, before relaxing and in one cell of its face, in PbS, PbS at 2.1 Å"], "other_endings": [], "bonding": "shortest distance across 2.39 Å (Pb–O, the film's atom first); contacts within 1.17 times their covalent radii and 0.7 Å of both atoms' shortest: Pb–O 1.3 per nm² at 2.39 Å, S–Y 2.6 per nm² at 2.77–2.94 Å", "structure": {"cell_A": [[0.0, 7.359, 0.0], [-10.336, 0.0, 0.0], [0.0, 0.0, 53.76]], "symbols": "O O Y O Al Al O Y O O O O Y O Al Al O Y O O O O Y O Al Al O Y O O O O Y O Al Al O Y O O O O Y O Al Al O Y O O O O Y O Al Al O Y O O O O Y O Al Al O Y O O O O Y O Al Al O Y O O O O Y O Al Al O Y O O O O Y O Al Al O Y O O O O Y O Al Al O Y O O O O Y O Al Al O Y O O O O Y O Al Al O Y O O O O Y O Al Al O Y O O Pb S Pb S Pb S Pb S Pb S Pb S Pb S Pb S Pb S Pb S Pb S Pb S Pb S Pb S Pb S Pb S Pb S Pb S Pb S Pb S Pb S Pb S Pb S Pb S Pb S Pb S Pb S Pb S Pb S Pb S Pb S Pb S Pb S", "substrate_atoms": 140, "positions_from_the_learned_potential_A": [[-1.65, 3.56, 6.5], [-1.65, 0.12, 6.51], [-2.44, 5.52, 7.16], [-4.74, 1.84, 7.23], [-5.29, 0.09, 7.51], [-5.29, 3.59, 7.51], [-0.22, 5.52, 7.43], [-2.55, 1.84, 7.59], [-3.67, 3.98, 8.46], [-3.67, 7.06, 8.46], [-1.04, 3.37, 9.06], [-1.04, 0.31, 9.06], [-5.05, 5.52, 9.77], [-3.02, 1.84, 9.95], [-2.59, 0.02, 10.06], [-2.59, 3.66, 10.06], [-2.16, 5.52, 10.15], [-0.05, 1.84, 10.39], [-4.09, 4.01, 11.19], [-4.09, 7.03, 11.19], [-1.52, 3.36, 11.65], [-1.52, 0.32, 11.65], [-2.64, 5.52, 12.47], [-4.74, 1.84, 12.63], [-5.17, 0.0, 12.74], [-5.17, 3.68, 12.74], [-0.43, 5.52, 12.85], [-2.52, 1.84, 13.02], [-3.65, 4.0, 13.84], [-3.65, 7.04, 13.84], [-1.07, 3.36, 14.3], [-1.07, 0.32, 14.3], [-5.11, 5.52, 15.12], [-3.01, 1.84, 15.29], [-2.58, 0.0, 15.4], [-2.58, 3.68, 15.4], [-2.15, 5.52, 15.51], [-0.06, 1.84, 15.67], [-4.1, 4.0, 16.5], [-4.1, 7.04, 16.5], [-1.52, 3.36, 16.95], [-1.52, 0.32, 16.95], [-2.64, 5.52, 17.78], [-4.74, 1.84, 17.94], [-5.17, 0.0, 18.05], [-5.17, 3.68, 18.05], [-0.43, 5.52, 18.16], [-2.52, 1.84, 18.33], [-3.65, 4.0, 19.15], [-3.63, 7.04, 19.12], [-1.07, 3.35, 19.63], [-1.06, 0.32, 19.63], [-5.13, 5.5, 20.39], [-3.01, 1.84, 20.6], [-2.59, 0.0, 20.7], [-2.59, 3.67, 20.73], [-2.13, 5.52, 20.82], [-0.1, 1.84, 21.03], [-4.13, 4.02, 21.78], [-4.13, 7.02, 21.7], [-1.55, 3.37, 22.39], [-1.56, 0.31, 22.4], [-2.57, 5.52, 23.06], [-4.78, 1.82, 23.29], [-5.08, 7.26, 23.22], [-5.08, 3.73, 23.38], [-0.41, 5.55, 23.52], [-2.67, 1.76, 23.88], [-3.5, 3.93, 24.39], [-3.65, 7.05, 24.29], [-6.82, 3.56, 6.5], [-6.82, 0.12, 6.51], [-7.61, 5.52, 7.16], [-9.91, 1.84, 7.23], [-0.12, 0.09, 7.51], [-0.12, 3.59, 7.51], [-5.38, 5.52, 7.43], [-7.72, 1.84, 7.59], [-8.83, 3.98, 8.46], [-8.83, 7.06, 8.46], [-6.21, 3.37, 9.06], [-6.2, 0.31, 9.06], [-10.22, 5.52, 9.77], [-8.18, 1.84, 9.95], [-7.76, 0.02, 10.06], [-7.76, 3.66, 10.06], [-7.33, 5.52, 10.15], [-5.22, 1.84, 10.39], [-9.26, 4.01, 11.19], [-9.26, 7.03, 11.19], [-6.69, 3.36, 11.65], [-6.69, 0.32, 11.65], [-7.81, 5.52, 12.47], [-9.91, 1.84, 12.63], [0.0, 0.0, 12.74], [0.0, 3.68, 12.74], [-5.6, 5.52, 12.85], [-7.69, 1.84, 13.02], [-8.82, 4.0, 13.84], [-8.82, 7.04, 13.84], [-6.23, 3.36, 14.3], [-6.23, 0.32, 14.3], [-10.28, 5.52, 15.12], [-8.18, 1.84, 15.29], [-7.75, 0.0, 15.4], [-7.75, 3.68, 15.4], [-7.32, 5.52, 15.51], [-5.23, 1.84, 15.67], [-9.27, 4.0, 16.5], [-9.27, 7.04, 16.5], [-6.69, 3.36, 16.95], [-6.69, 0.32, 16.95], [-7.81, 5.52, 17.78], [-9.91, 1.84, 17.94], [0.0, 0.0, 18.05], [0.0, 3.68, 18.05], [-5.6, 5.52, 18.16], [-7.69, 1.84, 18.33], [-8.8, 4.01, 19.13], [-8.8, 7.03, 19.14], [-6.23, 3.37, 19.63], [-6.23, 0.32, 19.63], [-10.26, 5.53, 20.38], [-8.17, 1.85, 20.62], [-7.74, 0.0, 20.75], [-7.75, 3.69, 20.73], [-7.33, 5.52, 20.89], [-5.26, 1.86, 21.02], [-9.32, 3.97, 21.71], [-9.31, 7.07, 21.73], [-6.68, 3.36, 22.37], [-6.67, 0.34, 22.35], [-7.83, 5.51, 23.23], [-10.08, 1.84, 23.35], [-10.21, 7.31, 23.3], [-10.26, 3.77, 23.25], [-5.66, 5.52, 23.62], [-7.8, 1.96, 23.78], [-8.8, 3.84, 24.29], [-8.67, 7.27, 24.3], [-7.59, 0.84, 47.26], [-6.06, 3.02, 47.18], [-7.69, 4.38, 45.35], [-9.44, 1.89, 45.42], [-7.71, 0.67, 43.05], [-5.84, 3.32, 43.03], [-7.65, 4.43, 41.04], [-9.37, 1.97, 41.04], [-7.65, 0.75, 38.95], [-5.93, 3.2, 38.95], [-7.65, 4.43, 36.86], [-9.37, 1.97, 36.86], [-7.65, 0.75, 34.77], [-5.93, 3.2, 34.77], [-7.65, 4.43, 32.68], [-9.37, 1.97, 32.68], [-7.6, 0.67, 30.66], [-5.82, 3.23, 30.66], [-7.48, 4.27, 28.3], [-9.4, 2.03, 28.46], [-7.86, 0.43, 26.73], [-6.11, 3.09, 25.91], [-0.7, 3.3, 47.26], [-9.5, 5.47, 47.18], [-0.8, 6.83, 45.35], [-2.55, 4.34, 45.42], [-0.81, 3.12, 43.05], [-9.29, 5.77, 43.03], [-0.76, 6.88, 41.04], [-2.48, 4.43, 41.04], [-0.76, 3.2, 38.95], [-9.37, 5.65, 38.95], [-0.76, 6.88, 36.86], [-2.48, 4.43, 36.86], [-0.76, 3.2, 34.77], [-9.37, 5.65, 34.77], [-0.76, 6.88, 32.68], [-2.48, 4.43, 32.68], [-0.81, 3.19, 30.65], [-9.3, 5.7, 30.68], [-0.79, 6.84, 28.58], [-2.46, 4.39, 28.31], [-0.6, 3.31, 26.58], [-9.35, 5.65, 26.9], [-4.14, 5.75, 47.26], [-2.61, 0.57, 47.18], [-4.24, 1.93, 45.35], [-5.99, 6.79, 45.42], [-4.26, 5.58, 43.05], [-2.4, 0.86, 43.03], [-4.2, 1.97, 41.04], [-5.93, 6.88, 41.04], [-4.2, 5.65, 38.95], [-2.48, 0.75, 38.95], [-4.2, 1.97, 36.86], [-5.93, 6.88, 36.86], [-4.2, 5.65, 34.77], [-2.48, 0.75, 34.77], [-4.2, 1.97, 32.68], [-5.93, 6.88, 32.68], [-4.26, 5.58, 30.58], [-2.56, 0.91, 30.58], [-4.12, 1.9, 28.25], [-5.92, 6.85, 28.51], [-4.3, 5.39, 26.09], [-2.11, 0.97, 26.47]], "relaxed_positions_A": [[-1.65, 3.56, 6.5], [-1.65, 0.12, 6.51], [-2.44, 5.52, 7.16], [-4.74, 1.84, 7.23], [-5.29, 0.09, 7.51], [-5.29, 3.59, 7.51], [-0.22, 5.52, 7.43], [-2.55, 1.84, 7.59], [-3.67, 3.98, 8.46], [-3.67, 7.06, 8.46], [-1.04, 3.37, 9.06], [-1.04, 0.31, 9.06], [-5.05, 5.52, 9.77], [-3.02, 1.84, 9.95], [-2.59, 0.02, 10.06], [-2.59, 3.66, 10.06], [-2.16, 5.52, 10.15], [-0.05, 1.84, 10.39], [-4.09, 4.01, 11.19], [-4.09, 7.03, 11.19], [-1.52, 3.36, 11.65], [-1.52, 0.32, 11.65], [-2.64, 5.52, 12.47], [-4.74, 1.84, 12.63], [-5.17, 0.0, 12.74], [-5.17, 3.68, 12.74], [-0.43, 5.52, 12.85], [-2.52, 1.84, 13.02], [-3.65, 4.0, 13.84], [-3.65, 7.04, 13.84], [-1.07, 3.36, 14.3], [-1.07, 0.32, 14.3], [-5.11, 5.52, 15.12], [-3.01, 1.84, 15.29], [-2.58, 0.0, 15.4], [-2.58, 3.68, 15.4], [-2.15, 5.52, 15.51], [-0.06, 1.84, 15.67], [-4.1, 4.0, 16.5], [-4.1, 7.04, 16.5], [-1.52, 3.36, 16.95], [-1.52, 0.32, 16.95], [-2.64, 5.52, 17.78], [-4.74, 1.84, 17.94], [-5.17, 0.0, 18.05], [-5.17, 3.68, 18.05], [-0.43, 5.52, 18.16], [-2.52, 1.84, 18.33], [-3.65, 4.0, 19.15], [-3.63, 7.04, 19.12], [-1.07, 3.35, 19.63], [-1.06, 0.32, 19.63], [-5.13, 5.5, 20.39], [-3.01, 1.84, 20.61], [-2.59, 0.0, 20.71], [-2.59, 3.67, 20.73], [-2.13, 5.52, 20.81], [-0.1, 1.84, 21.04], [-4.13, 4.02, 21.79], [-4.13, 7.01, 21.7], [-1.55, 3.37, 22.38], [-1.56, 0.31, 22.39], [-2.57, 5.52, 23.06], [-4.79, 1.82, 23.29], [-5.07, 7.25, 23.22], [-5.07, 3.73, 23.38], [-0.41, 5.55, 23.51], [-2.67, 1.76, 23.89], [-3.49, 3.93, 24.38], [-3.65, 7.06, 24.29], [-6.82, 3.56, 6.5], [-6.82, 0.12, 6.51], [-7.61, 5.52, 7.16], [-9.91, 1.84, 7.23], [-0.12, 0.09, 7.51], [-0.12, 3.59, 7.51], [-5.38, 5.52, 7.43], [-7.72, 1.84, 7.59], [-8.83, 3.98, 8.46], [-8.83, 7.06, 8.46], [-6.21, 3.37, 9.06], [-6.2, 0.31, 9.06], [-10.22, 5.52, 9.77], [-8.18, 1.84, 9.95], [-7.76, 0.02, 10.06], [-7.76, 3.66, 10.06], [-7.33, 5.52, 10.15], [-5.22, 1.84, 10.39], [-9.26, 4.01, 11.19], [-9.26, 7.03, 11.19], [-6.69, 3.36, 11.65], [-6.69, 0.32, 11.65], [-7.81, 5.52, 12.47], [-9.91, 1.84, 12.63], [0.0, 0.0, 12.74], [0.0, 3.68, 12.74], [-5.6, 5.52, 12.85], [-7.69, 1.84, 13.02], [-8.82, 4.0, 13.84], [-8.82, 7.04, 13.84], [-6.23, 3.36, 14.3], [-6.23, 0.32, 14.3], [-10.28, 5.52, 15.12], [-8.18, 1.84, 15.29], [-7.75, 0.0, 15.4], [-7.75, 3.68, 15.4], [-7.32, 5.52, 15.51], [-5.23, 1.84, 15.67], [-9.27, 4.0, 16.5], [-9.27, 7.04, 16.5], [-6.69, 3.36, 16.95], [-6.69, 0.32, 16.95], [-7.81, 5.52, 17.78], [-9.91, 1.84, 17.94], [0.0, 0.0, 18.05], [0.0, 3.68, 18.05], [-5.6, 5.52, 18.16], [-7.69, 1.84, 18.33], [-8.8, 4.0, 19.13], [-8.8, 7.04, 19.14], [-6.24, 3.37, 19.63], [-6.23, 0.32, 19.63], [-10.26, 5.53, 20.38], [-8.17, 1.84, 20.62], [-7.74, 0.0, 20.75], [-7.75, 3.69, 20.73], [-7.33, 5.52, 20.88], [-5.25, 1.86, 21.03], [-9.32, 3.97, 21.71], [-9.31, 7.07, 21.74], [-6.68, 3.37, 22.37], [-6.67, 0.34, 22.35], [-7.83, 5.51, 23.23], [-10.09, 1.84, 23.36], [-10.21, 7.31, 23.3], [-10.26, 3.77, 23.25], [-5.65, 5.52, 23.63], [-7.81, 1.96, 23.78], [-8.8, 3.84, 24.28], [-8.67, 7.28, 24.3], [-7.58, 0.85, 47.24], [-6.04, 3.03, 47.16], [-7.67, 4.39, 45.33], [-9.43, 1.9, 45.41], [-7.69, 0.68, 43.04], [-5.83, 3.33, 43.02], [-7.64, 4.44, 41.03], [-9.36, 1.98, 41.03], [-7.64, 0.76, 38.94], [-5.91, 3.21, 38.94], [-7.64, 4.44, 36.85], [-9.36, 1.98, 36.85], [-7.64, 0.76, 34.76], [-5.91, 3.21, 34.76], [-7.64, 4.44, 32.67], [-9.36, 1.98, 32.67], [-7.59, 0.67, 30.66], [-5.83, 3.23, 30.64], [-7.47, 4.25, 28.29], [-9.38, 2.04, 28.45], [-7.84, 0.42, 26.73], [-6.12, 3.1, 25.91], [-0.68, 3.31, 47.24], [-9.49, 5.48, 47.16], [-0.78, 6.84, 45.33], [-2.53, 4.35, 45.41], [-0.8, 3.13, 43.04], [-9.28, 5.78, 43.02], [-0.75, 6.89, 41.03], [-2.47, 4.44, 41.03], [-0.75, 3.21, 38.94], [-9.36, 5.66, 38.94], [-0.75, 6.89, 36.85], [-2.47, 4.44, 36.85], [-0.75, 3.21, 34.76], [-9.36, 5.66, 34.76], [-0.75, 6.89, 32.67], [-2.47, 4.44, 32.67], [-0.78, 3.19, 30.65], [-9.3, 5.7, 30.67], [-0.8, 6.82, 28.59], [-2.45, 4.41, 28.31], [-0.6, 3.3, 26.57], [-9.35, 5.65, 26.9], [-4.13, 5.76, 47.24], [-2.6, 0.58, 47.16], [-4.23, 1.94, 45.33], [-5.98, 6.8, 45.41], [-4.25, 5.58, 43.04], [-2.39, 0.87, 43.02], [-4.19, 1.98, 41.03], [-5.91, 6.89, 41.03], [-4.19, 5.66, 38.94], [-2.47, 0.76, 38.94], [-4.19, 1.98, 36.85], [-5.91, 6.89, 36.85], [-4.19, 5.66, 34.76], [-2.47, 0.76, 34.76], [-4.19, 1.98, 32.67], [-5.91, 6.89, 32.67], [-4.25, 5.58, 30.59], [-2.56, 0.9, 30.57], [-4.12, 1.89, 28.27], [-5.9, 6.86, 28.52], [-4.29, 5.39, 26.09], [-2.11, 0.97, 26.49]], "largest_force_eV_per_A": 0.038}, "notes_on_the_results": {"warnings": ["Spin–orbit coupling may close or invert PbS's gap, so its edges may be out by a few tenths of an eV.", "The comparison with measurements had no search of the whole zone, and took every spin–orbit shift from r²SCAN, so it doesn't test how the edges of PbS are found here."]}, "run_times": ["structure search with the learned potential PET-MAD and D3 (206 atoms): 520 s on 16 vCPUs (AMD EPYC).", "r²SCAN+rVV10 potentials and edges of a bulk crystal in our DFT code, 2 runs (2 to 20 atoms): 5 to 11 s each on 16 vCPUs (AMD EPYC).", "HSE06 band edges of a bulk crystal in our DFT code, 2 runs (2 to 20 atoms): 8 s each on 16 vCPUs (AMD EPYC).", "r²SCAN+rVV10 relaxation of a slab in our DFT code, 3 runs (66 to 206 atoms): 60 to 295 s each on 16 vCPUs (AMD EPYC, Intel Xeon).", "r²SCAN+rVV10 single point of a slab in our DFT code, 3 runs (66 to 206 atoms): 43 to 393 s each on 16 vCPUs (AMD EPYC, Intel Xeon).", "HSE06 band edges of YAlO₃, at listed points and over the zone, in our DFT code (20 atoms): 14 s on 16 vCPUs (AMD EPYC).", "HSE06 band edges of PbS, at listed points and over the zone, in our DFT code (2 atoms): 9 s on 16 vCPUs (AMD EPYC).", "HSE06 band edges of PbS over the zone, without and with spin–orbit coupling, each started from r²SCAN, in our DFT code (2 atoms): 54 s on 16 vCPUs (Intel Xeon)."]}